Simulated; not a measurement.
{"series": "Paramagnetic pairs with a vacancy of O in crystalline InGaZnO₄, with Ga and Zn ordered in rows, at the charge 0", "what_changes": "its partner (a small v is a vacancy)", "about": "These values are gathered from the members' own records, and the series may have further members that aren't given here. A pair of members is compared in the methods that have both. The methods disagree on it if two put it in opposite orders, each by more than any stated margin, and it's otherwise too close to tell if one is within that margin. Signs are counted likewise. A percentage is null where the mean size is within the margin. Agreement between methods doesn't show that they're right.", "quantities": [{"quantity": "the principal hyperfine coupling of ⁶⁹Ga, for the shell and along the axis where it's largest in HSE06, in MHz", "methods_and_checks": ["These are calculated by DFT in VASP, in HSE06, a dielectric-dependent PBE0, r²SCAN and PBEsol, all at HSE06's static structure, with no spin–orbit coupling. Even in the hybrids, a small isotropic part can be off by tens of per cent or more for that reason, as each record's tests on radicals show. Each cell has one k-point. For the same spin density a coupling goes as 1/S. Against measured couplings, HSE06's median error in size was 7% for nuclei other than transition-metal guests' own, which passed our check, and 39% for those, which missed it: d³ and d⁵ ions were too small, and the d⁷ and d⁸ ions of Co, Ni and Cu too large."], "members": [{"member": "Li_Zn, S = 1/2", "note": "on site 4 of O's 4 kinds (3 In and 1 Zn at a mean 2.12 Å in the crystal); never the lowest charge", "HSE06": 63.5, "DD-PBE0": 63.0, "r²SCAN": 72.8, "PBEsol": 88.3}, {"member": "N_O, S = 1/2", "note": "on site 1 of O's 4 kinds (2 Ga and 2 Zn at a mean 1.99 Å in the crystal) and site 3 of O's 4 kinds (2 Ga and 2 Zn at a mean 2.03 Å in the crystal); never the lowest charge", "HSE06": 1625.0, "DD-PBE0": 1626.0, "r²SCAN": 1604.0, "PBEsol": 1351.0}, {"member": "Zn_Ga, S = 1/2", "note": "on site 1 of O's 4 kinds (2 Ga and 2 Zn at a mean 1.99 Å in the crystal); never the lowest charge", "HSE06": 31.6, "DD-PBE0": 31.3, "r²SCAN": 36.6, "PBEsol": 45.4}, {"member": "v_Ga, S = 1/2", "note": "on site 1 of O's 4 kinds (2 Ga and 2 Zn at a mean 1.99 Å in the crystal)", "HSE06": -97.6, "DD-PBE0": -96.8, "r²SCAN": -92.9, "PBEsol": -77.5}, {"member": "v_In, S = 1/2", "note": "on site 2 of In's 2 kinds (6 O at a mean 2.19 Å in the crystal) and site 4 of O's 4 kinds (3 In and 1 Zn at a mean 2.12 Å in the crystal)", "HSE06": -3.35, "DD-PBE0": -3.31, "r²SCAN": -7.26, "PBEsol": -9.47}], "agreement": {"margin": 1.0, "all methods": {"on_each_member's_sign": {"agree": 5, "disagree": 0}, "on_each_pair's_order": {"agree": 10, "disagree": 0}}, "DD-PBE0 against HSE06": {"on_each_member's_sign": {"agree": 5, "disagree": 0}, "on_each_pair's_order": {"agree": 10, "disagree": 0}, "mean_difference": 0.208, "mean_absolute_difference_as_percent_of_the_mean_size": 0.1, "mean_absolute_difference_in_changes_between_members_as_percent_of_their_mean_size": 0.1}, "r²SCAN against HSE06": {"on_each_member's_sign": {"agree": 5, "disagree": 0}, "on_each_pair's_order": {"agree": 10, "disagree": 0}, "mean_difference": -1.18, "mean_absolute_difference_as_percent_of_the_mean_size": 2.4, "mean_absolute_difference_in_changes_between_members_as_percent_of_their_mean_size": 2.0}, "PBEsol against HSE06": {"on_each_member's_sign": {"agree": 5, "disagree": 0}, "on_each_pair's_order": {"agree": 10, "disagree": 0}, "mean_difference": -44.3, "mean_absolute_difference_as_percent_of_the_mean_size": 18.6, "mean_absolute_difference_in_changes_between_members_as_percent_of_their_mean_size": 17.8}}}, {"quantity": "the principal hyperfine coupling of ¹¹⁵In, for the shell and along the axis where it's largest in HSE06, in MHz", "methods_and_checks": ["These are calculated by DFT in VASP, in HSE06, a dielectric-dependent PBE0, r²SCAN and PBEsol, all at HSE06's static structure, with no spin–orbit coupling. Even in the hybrids, a small isotropic part can be off by tens of per cent or more for that reason, as each record's tests on radicals show. Each cell has one k-point. For the same spin density a coupling goes as 1/S. Against measured couplings, HSE06's median error in size was 7% for nuclei other than transition-metal guests' own, which passed our check, and 39% for those, which missed it: d³ and d⁵ ions were too small, and the d⁷ and d⁸ ions of Co, Ni and Cu too large."], "members": [{"member": "Li_Zn, S = 1/2", "note": "on site 4 of O's 4 kinds (3 In and 1 Zn at a mean 2.12 Å in the crystal); never the lowest charge", "HSE06": 1410.0, "DD-PBE0": 1394.0, "r²SCAN": 1361.0, "PBEsol": 1250.0}, {"member": "N_O, S = 1/2", "note": "on site 1 of O's 4 kinds (2 Ga and 2 Zn at a mean 1.99 Å in the crystal) and site 3 of O's 4 kinds (2 Ga and 2 Zn at a mean 2.03 Å in the crystal); never the lowest charge. In PBEsol this coupling differs between the one k-point and a mesh by 10% of the larger.", "HSE06": 83.5, "DD-PBE0": 82.0, "r²SCAN": 97.4, "PBEsol": 129.0}, {"member": "Zn_Ga, S = 1/2", "note": "on site 1 of O's 4 kinds (2 Ga and 2 Zn at a mean 1.99 Å in the crystal); never the lowest charge", "HSE06": 66.1, "DD-PBE0": 64.7, "r²SCAN": 77.9, "PBEsol": 102.0}, {"member": "v_Ga, S = 1/2", "note": "on site 1 of O's 4 kinds (2 Ga and 2 Zn at a mean 1.99 Å in the crystal)", "HSE06": -13.5, "DD-PBE0": -13.0, "r²SCAN": -24.9, "PBEsol": -25.2}, {"member": "v_In, S = 1/2", "note": "on site 2 of In's 2 kinds (6 O at a mean 2.19 Å in the crystal) and site 4 of O's 4 kinds (3 In and 1 Zn at a mean 2.12 Å in the crystal)", "HSE06": -83.9, "DD-PBE0": -82.3, "r²SCAN": -86.6, "PBEsol": -91.4}], "agreement": {"margin": 1.0, "all methods": {"on_each_member's_sign": {"agree": 5, "disagree": 0}, "on_each_pair's_order": {"agree": 10, "disagree": 0}}, "DD-PBE0 against HSE06": {"on_each_member's_sign": {"agree": 5, "disagree": 0}, "on_each_pair's_order": {"agree": 10, "disagree": 0}, "mean_difference": -3.36, "mean_absolute_difference_as_percent_of_the_mean_size": 1.3, "mean_absolute_difference_in_changes_between_members_as_percent_of_their_mean_size": 1.2}, "r²SCAN against HSE06": {"on_each_member's_sign": {"agree": 5, "disagree": 0}, "on_each_pair's_order": {"agree": 10, "disagree": 0}, "mean_difference": -7.48, "mean_absolute_difference_as_percent_of_the_mean_size": 5.4, "mean_absolute_difference_in_changes_between_members_as_percent_of_their_mean_size": 4.8}, "PBEsol against HSE06": {"on_each_member's_sign": {"agree": 5, "disagree": 0}, "on_each_pair's_order": {"agree": 10, "disagree": 0}, "mean_difference": -19.6, "mean_absolute_difference_as_percent_of_the_mean_size": 15.7, "mean_absolute_difference_in_changes_between_members_as_percent_of_their_mean_size": 14.9}}}, {"quantity": "the principal hyperfine coupling of ¹⁷O, for the shell and along the axis where it's largest in HSE06, in MHz", "methods_and_checks": ["These are calculated by DFT in VASP, in HSE06, a dielectric-dependent PBE0, r²SCAN and PBEsol, all at HSE06's static structure, with no spin–orbit coupling. Even in the hybrids, a small isotropic part can be off by tens of per cent or more for that reason, as each record's tests on radicals show. Each cell has one k-point. For the same spin density a coupling goes as 1/S. Against measured couplings, HSE06's median error in size was 7% for nuclei other than transition-metal guests' own, which passed our check, and 39% for those, which missed it: d³ and d⁵ ions were too small, and the d⁷ and d⁸ ions of Co, Ni and Cu too large."], "members": [{"member": "Li_Zn, S = 1/2", "note": "on site 4 of O's 4 kinds (3 In and 1 Zn at a mean 2.12 Å in the crystal); never the lowest charge", "HSE06": -103.0, "DD-PBE0": -103.0, "r²SCAN": -97.9, "PBEsol": -88.1}, {"member": "N_O, S = 1/2", "note": "on site 1 of O's 4 kinds (2 Ga and 2 Zn at a mean 1.99 Å in the crystal) and site 3 of O's 4 kinds (2 Ga and 2 Zn at a mean 2.03 Å in the crystal); never the lowest charge", "HSE06": -93.0, "DD-PBE0": -93.3, "r²SCAN": -91.4, "PBEsol": -80.9}, {"member": "Zn_Ga, S = 1/2", "note": "on site 1 of O's 4 kinds (2 Ga and 2 Zn at a mean 1.99 Å in the crystal); never the lowest charge", "HSE06": -68.0, "DD-PBE0": -68.3, "r²SCAN": -67.7, "PBEsol": -65.5}, {"member": "v_Ga, S = 1/2", "note": "on site 1 of O's 4 kinds (2 Ga and 2 Zn at a mean 1.99 Å in the crystal)", "HSE06": -294.0, "DD-PBE0": -294.0, "r²SCAN": -298.0, "PBEsol": -176.0}, {"member": "v_In, S = 1/2", "note": "on site 2 of In's 2 kinds (6 O at a mean 2.19 Å in the crystal) and site 4 of O's 4 kinds (3 In and 1 Zn at a mean 2.12 Å in the crystal)", "HSE06": -316.0, "DD-PBE0": -317.0, "r²SCAN": -328.0, "PBEsol": -187.0}], "agreement": {"margin": 1.0, "all methods": {"on_each_member's_sign": {"agree": 5, "disagree": 0}, "on_each_pair's_order": {"agree": 10, "disagree": 0}}, "DD-PBE0 against HSE06": {"on_each_member's_sign": {"agree": 5, "disagree": 0}, "on_each_pair's_order": {"agree": 10, "disagree": 0}, "mean_difference": -0.32, "mean_absolute_difference_as_percent_of_the_mean_size": 0.2, "mean_absolute_difference_in_changes_between_members_as_percent_of_their_mean_size": 0.3}, "r²SCAN against HSE06": {"on_each_member's_sign": {"agree": 5, "disagree": 0}, "on_each_pair's_order": {"agree": 10, "disagree": 0}, "mean_difference": -1.8, "mean_absolute_difference_as_percent_of_the_mean_size": 2.6, "mean_absolute_difference_in_changes_between_members_as_percent_of_their_mean_size": 5.7}, "PBEsol against HSE06": {"on_each_member's_sign": {"agree": 5, "disagree": 0}, "on_each_pair's_order": {"agree": 10, "disagree": 0}, "mean_difference": 55.3, "mean_absolute_difference_as_percent_of_the_mean_size": 31.6, "mean_absolute_difference_in_changes_between_members_as_percent_of_their_mean_size": 51.5}}}, {"quantity": "the principal hyperfine coupling of ⁶⁷Zn, for the shell and along the axis where it's largest in HSE06, in MHz", "methods_and_checks": ["These are calculated by DFT in VASP, in HSE06, a dielectric-dependent PBE0, r²SCAN and PBEsol, all at HSE06's static structure, with no spin–orbit coupling. Even in the hybrids, a small isotropic part can be off by tens of per cent or more for that reason, as each record's tests on radicals show. Each cell has one k-point. For the same spin density a coupling goes as 1/S. Against measured couplings, HSE06's median error in size was 7% for nuclei other than transition-metal guests' own, which passed our check, and 39% for those, which missed it: d³ and d⁵ ions were too small, and the d⁷ and d⁸ ions of Co, Ni and Cu too large."], "members": [{"member": "Li_Zn, S = 1/2", "note": "on site 4 of O's 4 kinds (3 In and 1 Zn at a mean 2.12 Å in the crystal); never the lowest charge", "HSE06": 10.5, "DD-PBE0": 10.4, "r²SCAN": 12.0, "PBEsol": 14.8}, {"member": "N_O, S = 1/2", "note": "on site 1 of O's 4 kinds (2 Ga and 2 Zn at a mean 1.99 Å in the crystal) and site 3 of O's 4 kinds (2 Ga and 2 Zn at a mean 2.03 Å in the crystal); never the lowest charge", "HSE06": 96.5, "DD-PBE0": 96.5, "r²SCAN": 98.0, "PBEsol": 94.8}, {"member": "Zn_Ga, S = 1/2", "note": "on site 1 of O's 4 kinds (2 Ga and 2 Zn at a mean 1.99 Å in the crystal); never the lowest charge", "HSE06": 192.0, "DD-PBE0": 192.0, "r²SCAN": 191.0, "PBEsol": 164.0}, {"member": "v_Ga, S = 1/2", "note": "on site 1 of O's 4 kinds (2 Ga and 2 Zn at a mean 1.99 Å in the crystal)", "HSE06": -27.5, "DD-PBE0": -27.4, "r²SCAN": -33.6, "PBEsol": -25.9}, {"member": "v_In, S = 1/2", "note": "on site 2 of In's 2 kinds (6 O at a mean 2.19 Å in the crystal) and site 4 of O's 4 kinds (3 In and 1 Zn at a mean 2.12 Å in the crystal)", "HSE06": -19.8, "DD-PBE0": -19.7, "r²SCAN": -32.5, "PBEsol": -33.9}], "agreement": {"margin": 1.0, "all methods": {"on_each_member's_sign": {"agree": 5, "disagree": 0}, "on_each_pair's_order": {"agree": 9, "disagree": 1}}, "DD-PBE0 against HSE06": {"on_each_member's_sign": {"agree": 5, "disagree": 0}, "on_each_pair's_order": {"agree": 10, "disagree": 0}, "mean_difference": 0.02, "mean_absolute_difference_as_percent_of_the_mean_size": 0.1, "mean_absolute_difference_in_changes_between_members_as_percent_of_their_mean_size": 0.1}, "r²SCAN against HSE06": {"on_each_member's_sign": {"agree": 5, "disagree": 0}, "on_each_pair's_order": {"agree": 10, "disagree": 0}, "mean_difference": -3.36, "mean_absolute_difference_as_percent_of_the_mean_size": 6.6, "mean_absolute_difference_in_changes_between_members_as_percent_of_their_mean_size": 6.5}, "PBEsol against HSE06": {"on_each_member's_sign": {"agree": 5, "disagree": 0}, "on_each_pair's_order": {"agree": 9, "disagree": 1}, "mean_difference": -7.58, "mean_absolute_difference_as_percent_of_the_mean_size": 14.4, "mean_absolute_difference_in_changes_between_members_as_percent_of_their_mean_size": 14.5}}}]}